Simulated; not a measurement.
{"series": "Adsorption of single atoms on Si(100)-(2×1), with one Br on each dimer atom", "what_changes": "the element", "about": "These values are gathered from the members' own records, and the series may have further members that aren't given here. A pair of members is compared in the methods that have both. The methods disagree on it if two put it in opposite orders, each by more than any stated margin, and it's otherwise too close to tell if one is within that margin. Signs are counted likewise. A percentage is null where the mean size is within the margin. Agreement between methods doesn't show that they're right.", "quantities": [{"quantity": "adsorption energy, in eV", "methods_and_checks": ["Plane-wave PAW DFT, with one adsorbate in a periodic slab's cell. A learned potential proposed the poses, r²SCAN+rVV10 relaxed the best, and the other functionals took its lowest structure, which they relaxed again on metals and left as it was elsewhere, so another form may be lower in them. Each value is for the lowest structure found in which the adsorbate stays whole, counted from the clean slab and the free adsorbate, and is negative for binding. A member that reacted in every start, or in effect in its lowest structure, is missing. Reactions weren't searched for and no barrier was calculated, so a member with no remark on a lower product may be only metastable too. Members can also differ in their cell, as each one's coverage shows, and unlike surfaces in their slab's thickness and in how fully they're ended."], "members": [{"member": "H", "note": "0.8 per nm²; H bonded to the surface's Si at 1.48 Å, with 1 Si–Si bond of the slab opened, reaching below the outermost atoms; its class is unchecked against measurements", "r²SCAN+rVV10": -1.24, "rev-vdW-DF2": -1.3, "RPBE-D3": -1.2, "HSE06-D3": -1.19, "ωB97M-V": -1.2}, {"member": "N", "note": "0.8 per nm²; N bonded to the surface's Si at 1.74 Å, with 1 Si–Si bond of the slab opened, reaching below the outermost atoms; its class is unchecked against measurements; its own record has a doubt", "r²SCAN+rVV10": -4.6, "rev-vdW-DF2": -4.93, "RPBE-D3": -4.51, "HSE06-D3": -4.45, "ωB97M-V": -4.54}, {"member": "F", "note": "0.8 per nm²; F bonded to the surface's Si at 1.62 Å, with 1 Si–Si bond of the slab opened, reaching below the outermost atoms; its class is unchecked against measurements", "r²SCAN+rVV10": -3.66, "rev-vdW-DF2": -3.75, "RPBE-D3": -3.37, "HSE06-D3": -3.44, "ωB97M-V": -3.56}, {"member": "Cl", "note": "0.8 per nm²; Cl bonded to the surface's Si at 2.14 Å, reaching below the outermost atoms; its class is unchecked against measurements", "r²SCAN+rVV10": -1.4, "rev-vdW-DF2": -1.44, "RPBE-D3": -1.18, "HSE06-D3": -1.37, "ωB97M-V": -1.22}], "agreement": {"margin": 0.05, "all methods": {"on_each_member's_sign": {"agree": 4, "disagree": 0}, "on_each_pair's_order": {"agree": 5, "disagree": 0, "too_close_to_tell": 1}}, "rev-vdW-DF2 against r²SCAN+rVV10": {"on_each_member's_sign": {"agree": 4, "disagree": 0}, "on_each_pair's_order": {"agree": 6, "disagree": 0}, "mean_difference": -0.13, "mean_absolute_difference_as_percent_of_the_mean_size": 4.8, "mean_absolute_difference_in_changes_between_members_as_percent_of_their_mean_size": 7.3}, "RPBE-D3 against r²SCAN+rVV10": {"on_each_member's_sign": {"agree": 4, "disagree": 0}, "on_each_pair's_order": {"agree": 5, "disagree": 0, "too_close_to_tell": 1}, "mean_difference": 0.16, "mean_absolute_difference_as_percent_of_the_mean_size": 5.9, "mean_absolute_difference_in_changes_between_members_as_percent_of_their_mean_size": 7.1}, "HSE06-D3 against r²SCAN+rVV10": {"on_each_member's_sign": {"agree": 4, "disagree": 0}, "on_each_pair's_order": {"agree": 6, "disagree": 0}, "mean_difference": 0.112, "mean_absolute_difference_as_percent_of_the_mean_size": 4.1, "mean_absolute_difference_in_changes_between_members_as_percent_of_their_mean_size": 5.4}, "ωB97M-V against r²SCAN+rVV10": {"on_each_member's_sign": {"agree": 4, "disagree": 0}, "on_each_pair's_order": {"agree": 5, "disagree": 0, "too_close_to_tell": 1}, "mean_difference": 0.095, "mean_absolute_difference_as_percent_of_the_mean_size": 3.5, "mean_absolute_difference_in_changes_between_members_as_percent_of_their_mean_size": 3.7}}}]}